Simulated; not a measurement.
{"property": "segregation of a dopant, solute or vacancy to a planar fault", "host": "TaSi2", "host_structure": "C40", "fault": "stacking fault on (0 0 0 1), with a shift of 1/6[2 -1 -1 0]", "guest": "Cu on a site of Ta", "series": ["Guests on sites of Ta at the stacking fault on (0 0 0 1), with a shift of 1/6[2 -1 -1 0] in C40 TaSi2"], "definition": "A segregation energy is that of the cell with the guest at a site, less that with it at the reference, 12.1 Å from the fault's middle. A negative one means that the fault binds the guest.", "method": "r²SCAN, with plane waves and PAW, in a fixed periodic cell of 144 sites, in which the faults lie 26 Å apart and the guest 9.6 Å from its images. The learned potential PET-MAD, which knows no charge, relaxed 15 starts, with the guest or its neighbours pushed off each site. r²SCAN relaxed every atom, from each ideal site and from a form off it, keeping each start's symmetry. The plane waves faded out smoothly about a cutoff of 450 eV, with Gaussian smearing of 0.2 eV, and energies are taken to zero width. It was relaxed on 3×3×1 k-points, and its energy is on 8×8×2. The DFT code's search for lower electronic states ran on each final structure, on the coarser mesh, and included magnetic ones. PBEsol and RPBE repeated the main sites as single points on r²SCAN's structures, at 360 and 360 eV. The structures were scaled by 0.998 for PBEsol and 1.011 for RPBE, which brings the pure host to that functional's own volume. There is no spin–orbit coupling, and no vibration or temperature. Neighbours are listed out to 3.11 Å, or to 1.22 times the nearest one's distance if that is more.", "known_errors": "These segregation energies haven't been checked against measurements. Wider or longer cells, or denser k-meshes, moved the energies of ten substitutional solutes in nonmagnetic elemental metals by 0.005 eV (5%) on average, and at most by 0.02. Larger cells weren't tried in compounds. A search with three times the starts and no symmetry changed one of 13 cases drawn at random, none of them an interstitial, by over 0.01 eV. That was Ni in TiN, by 0.06, which can leave its site in several directions. A metal's expansion is an estimate, corrected by the finer mesh's stress and a guessed stiffness, and can differ by 0.05 Å from its relaxed structure's.", "doubts": ["Some of these results are doubtful; see the notes after them."], "segregation_energy_on_the_site_nearest_the_fault's_middle_eV": {"r2SCAN": 0.341, "PBEsol": 0.313, "RPBE": 0.312}, "agreement": "The methods agree on the sign. They span 0.029, or 9% of their mean size.", "lowest_site_near_the_fault": {"height_ang": -1.16, "segregation_energy_eV": {"r2SCAN": -0.072, "PBEsol": -0.1, "RPBE": -0.085}}, "sites": [{"height_ang": 1.11, "segregation_energy_eV": {"r2SCAN": 0.341, "PBEsol": 0.313, "RPBE": 0.312}, "r2SCAN": {"without_the_guest": {"neighbours_ang": "4 Si at 2.636, 4 Si at 2.745, 2 Si at 2.783", "bader_charge_e": 0.92}, "neighbours_ang": "1 Si at 2.375, 1 Si at 2.493, 1 Si at 2.535, 1 Si at 2.570, 1 Si at 2.655, 1 Si at 2.672, 1 Si at 2.698, 1 Ta at 2.895, 1 Ta at 2.932, 1 Si at 2.966", "move_off_the_site_ang": 0.61, "bader_charge_e": -0.07, "segregation_on_the_coarser_mesh_eV": 0.307}}, {"height_ang": -1.16, "segregation_energy_eV": {"r2SCAN": -0.072, "PBEsol": -0.1, "RPBE": -0.085}, "r2SCAN": {"without_the_guest": {"neighbours_ang": "2 Si at 2.582, 2 Si at 2.677, 2 Si at 2.698, 2 Si at 2.718, 2 Si at 2.861", "bader_charge_e": 0.93}, "neighbours_ang": "1 Si at 2.548, 1 Si at 2.604, 2 Si at 2.623, 1 Si at 2.695, 1 Si at 2.701, 1 Si at 2.752, 1 Si at 2.849, 1 Si at 2.858, 1 Si at 2.975", "move_off_the_site_ang": 0.15, "bader_charge_e": 0.09, "segregation_on_the_coarser_mesh_eV": -0.087}}, {"height_ang": -3.3, "segregation_energy_eV": {"r2SCAN": 0.099}, "r2SCAN": {"without_the_guest": {"neighbours_ang": "2 Si at 2.615, 2 Si at 2.623, 4 Si at 2.713, 2 Si at 2.849", "bader_charge_e": 0.95}, "neighbours_ang": "1 Si at 2.558, 1 Si at 2.569, 1 Si at 2.591, 1 Si at 2.602, 1 Si at 2.712, 1 Si at 2.723, 1 Si at 2.735, 1 Si at 2.742, 1 Si at 2.864, 1 Si at 2.916", "move_off_the_site_ang": 0.04, "bader_charge_e": 0.12, "segregation_on_the_coarser_mesh_eV": 0.1}}, {"height_ang": -12.06, "segregation_energy_eV": {"r2SCAN": -0.001}, "r2SCAN": {"without_the_guest": {"neighbours_ang": "4 Si at 2.604, 4 Si at 2.724, 2 Si at 2.825", "bader_charge_e": 0.94}, "neighbours_ang": "1 Si at 2.422, 2 Si at 2.483, 2 Si at 2.526, 2 Si at 2.699, 2 Ta at 2.947, 1 Si at 2.963, 1 Si at 2.970", "move_off_the_site_ang": 0.52, "bader_charge_e": -0.01, "segregation_on_the_coarser_mesh_eV": -0.024}}, {"height_ang": 12.11, "role": "the reference", "stands_at_eV": 0.0, "r2SCAN": {"without_the_guest": {"neighbours_ang": "4 Si at 2.604, 4 Si at 2.724, 2 Si at 2.825", "bader_charge_e": 0.94}, "neighbours_ang": "1 Si at 2.428, 1 Si at 2.483, 1 Si at 2.488, 2 Si at 2.529, 1 Si at 2.692, 1 Si at 2.701, 1 Ta at 2.947, 1 Ta at 2.957, 2 Si at 2.962", "move_off_the_site_ang": 0.51, "bader_charge_e": 0.0}}], "change_in_the_fault's_energy_for_each_percent_of_those_sites_mJ_per_m2": {"about": "It's an estimate for dilute guests spread at random, with no segregation. One part sums the energies on the 3 atomic planes of Ta nearest the fault, and is uncertain by about 0.1, from the reference alone. The other is from the fault's own stress, as each per cent changes the lattice by −0.008%, taken as alike along all axes.", "r2SCAN": 2.6, "its_parts": {"from_the_sites": 3.0, "from_the_lattice": -0.4}}, "relaxation_volume_at_the_reference_from_the_cell's_pressure_r2SCAN_ang3": -1.0, "clean_fault_r2SCAN": {"energy_mJ_per_m2": 368, "expansion_along_the_normal_ang": 0.12, "volume_for_each_site_ang3": 14.46}, "perfect_crystal_r2SCAN": {"space_group": "P6_222 (180)", "unstrained_cell_to_which_the_indices_refer": {"a_ang": 4.776, "b_ang": 4.776, "c_ang": 6.558, "alpha": 90.0, "beta": 90.0, "gamma": 120.0}, "bulk_modulus_at_fixed_shape_and_sites_GPa": 196}, "structures_r2SCAN": {"about": "The atoms are those nearest the guest, in Å from it, with z along the fault's normal.", "cell_ang": [[9.552, 0.0, 0.0], [-4.776, 8.273, 0.0], [-1.194, 2.068, 26.35]], "at_a_height_of_1.11_ang": ["Cu 0.000 0.000 0.000", "Si -2.130 -1.050 -0.014", "Si 0.410 -2.459 -0.018", "Si -0.689 1.132 2.161", "Si -0.682 1.141 -2.199", "Si 1.548 -0.242 2.143", "Si -1.973 1.802 -0.018", "Si 1.556 -0.248 -2.190", "Ta -0.779 -1.651 2.248", "Ta -0.781 -1.644 -2.299", "Si 2.808 -0.955 -0.016", "Si 0.448 3.208 -0.017", "Si 2.808 1.797 -0.024", "Ta 1.633 2.499 2.267", "Ta 1.647 2.505 -2.323", "Si -3.186 -0.326 2.217", "Si -3.167 -0.353 -2.261", "Si 1.625 -2.879 -2.251", "Si 1.639 -2.928 2.205", "Ta -1.968 -3.719 -0.037", "Ta -4.370 0.417 -0.038", "Si -0.769 3.740 -2.250", "Si -0.791 3.787 2.206", "Si 0.498 -0.973 4.391", "Si 0.435 -0.857 -4.443", "Ta -3.143 2.480 2.251", "Ta -3.137 2.474 -2.304", "Ta 2.810 -3.721 -0.038"], "at_the_reference": ["Cu 0.000 0.000 0.000", "Si 2.104 -1.212 0.006", "Si 0.701 0.961 -2.180", "Si -0.481 -1.081 2.189", "Si -0.492 -2.480 -0.008", "Si 1.902 1.668 0.021", "Si -1.576 -0.386 -2.147", "Si -0.456 1.559 2.158", "Ta 0.766 -1.817 -2.191", "Ta 1.955 0.248 2.205", "Si -2.734 -1.134 0.026", "Si -0.384 2.938 -0.012", "Si -2.898 1.676 0.006", "Ta -1.645 2.336 -2.203", "Ta -2.845 0.261 2.217", "Si 3.144 -0.492 -2.190", "Si 1.999 -2.473 2.201", "Si -1.629 -3.119 -2.189", "Si 1.888 2.973 2.202", "Si 0.748 3.649 -2.191", "Si -2.786 -2.469 2.204", "Ta 1.949 -3.880 0.011", "Ta 4.336 0.256 0.001", "Ta 3.123 2.316 -2.172", "Ta -0.444 -3.860 2.188", "Si -0.500 -1.149 -4.368", "Si 0.741 1.013 4.376", "Si -4.018 1.021 -2.184", "Si -2.893 2.972 2.196", "Si -0.389 1.678 -4.385"]}, "notes_on_the_results": {"doubts": ["The guest lies 0.51 Å off its site at the reference, and not every direction was tried at each site. "]}, "run_times": ["r²SCAN relaxation of the perfect crystal, in the DFT code (9 atoms): 55 s on 8 vCPUs (AMD EPYC).", "a search of a boundary's structures on the learned potential PET-MAD (36 atoms): 29 s on 16 vCPUs (AMD EPYC).", "r²SCAN relaxation of a fault, with single points of it and of the perfect crystal, in the DFT code (36 atoms): 494 s on 16 vCPUs (AMD EPYC).", "a search of a guest's sites and forms on the learned potential PET-MAD (144 atoms): 84 s on 16 vCPUs (AMD EPYC).", "r²SCAN runs of the wide cell without a guest, in the DFT code, 2 runs (144 atoms): 450 to 1,024 s each on 16 vCPUs (Intel Xeon).", "r²SCAN relaxation and single point of a guest at one site, in the DFT code, 10 runs (144 atoms): 729 to 1,727 s each on 32 vCPUs (AMD EPYC, AMD EPYC 9755, Intel Xeon).", "PBEsol search for the perfect crystal's volume, in the DFT code (9 atoms): 19 s on 8 vCPUs (AMD EPYC).", "PBEsol single points on r²SCAN's structures, in the DFT code, 2 runs (144 atoms): 800 to 812 s each on 32 vCPUs (AMD EPYC 9755).", "PBEsol single points on r²SCAN's structures, in the DFT code (144 atoms): 28 s on one H100.", "RPBE search for the perfect crystal's volume, in the DFT code (9 atoms): 19 s on 8 vCPUs (AMD EPYC).", "RPBE single points on r²SCAN's structures, in the DFT code, 3 runs (144 atoms): 524 to 881 s each on 32 vCPUs (AMD EPYC 9755)."]}